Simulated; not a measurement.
{"material": "amorphous Si₉₁Ti₉ oxynitride with 29% N", "family": "silicate, aluminate and oxynitride glasses", "design": {"Al": 0, "Mg": 0, "Sr": 0, "La": 0, "Y": 0, "Sc": 0, "Ta": 0, "Ti": 9, "nitrogen": 29}, "nominal_atomic_percent": {"Si": 33.13, "Ti": 3.28, "O": 45.15, "N": 18.44}, "method": "One small cell of this glass, which a learned potential quenched from the melt. r²SCAN in the DFT code relaxed the atoms without spin, in a cell whose volume the potential had set, and HSE06 was run on the result. A gap lies between a cell's highest filled and lowest empty levels at Γ, so tail and defect states count. The formation energy is from the elements' crystals and O₂ and N₂ molecules, with no correction. The quench is many orders of magnitude faster than any real melt's, and the glass has no hydrogen or pores, so a deposited film may be denser or lighter. This composition may crystallise, unmix or lose nitrogen when it is really melted.", "check_against_measurements": "None of these values has been checked against measurements.", "atoms_in_the_cell": {"N": 14, "O": 35, "Si": 25, "Ti": 3}, "shows_crystalline_order": false, "formation_energy_ev_per_atom": -2.331, "r2scan_gap_ev": 1.567, "hse06_gap_ev": 2.607, "relaxation": {"converged": true, "steps": 6, "energy_change_ev": -0.118, "largest_force_left_ev_per_angstrom": 0.04}, "structure_from_the_learned_potential": {"cubic_cell_side_angstrom": 10.063, "positions_angstrom": {"N": [[6.907, 7.856, 4.32], [9.095, 9.964, 0.606], [6.303, 0.167, 5.362], [0.33, 6.717, 6.379], [6.527, 9.224, 1.85], [2.068, 9.877, 8.735], [4.856, 2.893, 1.664], [4.526, 7.313, 2.906], [6.827, 4.767, 0.632], [4.07, 4.788, 3.585], [4.194, 1.3, 9.143], [1.615, 8.798, 6.252], [6.682, 0.052, 9.141], [6.801, 7.907, 7.121]], "O": [[2.414, 3.715, 8.445], [9.038, 8.815, 2.991], [4.496, 8.173, 5.413], [1.2, 0.066, 2.299], [7.76, 6.762, 2.097], [3.863, 9.265, 0.914], [8.857, 9.079, 5.688], [4.484, 8.763, 8.465], [6.174, 2.054, 7.056], [6.152, 7.255, 9.695], [2.062, 5.983, 2.093], [4.159, 5.141, 9.592], [9.66, 5.372, 1.091], [0.271, 4.072, 7.128], [6.023, 2.877, 9.365], [1.618, 5.981, 9.59], [8.091, 5.471, 6.613], [9.603, 9.007, 8.053], [5.718, 5.902, 5.49], [2.876, 6.217, 7.273], [0.593, 7.853, 1.078], [9.632, 4.579, 4.73], [2.968, 2.276, 3.531], [10.035, 2.453, 3.264], [5.377, 2.536, 4.464], [7.324, 1.803, 1.191], [1.573, 1.65, 6.789], [3.692, 0.422, 6.186], [6.03, 5.369, 8.006], [7.926, 2.492, 4.965], [2.137, 2.477, 0.905], [2.417, 6.665, 4.597], [0.142, 2.048, 8.829], [8.015, 4.099, 2.777], [4.338, 9.93, 3.473]], "Si": [[8.882, 3.363, 3.956], [7.552, 8.183, 2.8], [8.114, 5.279, 1.645], [0.949, 6.291, 0.981], [7.252, 8.836, 5.687], [7.389, 0.219, 0.709], [5.825, 5.645, 9.575], [5.805, 1.482, 8.539], [2.767, 5.358, 8.655], [3.219, 6.118, 3.246], [2.016, 7.076, 6.098], [5.363, 7.115, 4.453], [6.367, 3.098, 0.901], [4.791, 8.924, 2.233], [3.622, 9.773, 9.431], [10.049, 9.185, 1.789], [6.099, 8.51, 8.595], [6.668, 6.175, 6.784], [9.616, 5.218, 6.217], [2.281, 0.147, 6.973], [6.476, 1.879, 5.445], [4.348, 3.207, 3.349], [4.643, 9.768, 5.082], [10.02, 8.398, 6.597], [1.085, 2.859, 7.784]], "Ti": [[0.199, 0.222, 9.15], [3.711, 2.842, 0.1], [1.546, 1.851, 2.549]]}}, "structure_relaxed_by_dft": {"cubic_cell_side_angstrom": 10.063, "positions_angstrom": {"N": [[6.908, 7.856, 4.331], [9.103, 9.973, 0.624], [6.305, 0.17, 5.4], [0.316, 6.739, 6.363], [6.543, 9.204, 1.848], [2.071, 9.892, 8.732], [4.841, 2.903, 1.67], [4.535, 7.285, 2.915], [6.814, 4.772, 0.636], [4.002, 4.732, 3.606], [4.205, 1.285, 9.115], [1.617, 8.815, 6.263], [6.678, 0.049, 9.15], [6.81, 7.892, 7.127]], "O": [[2.407, 3.721, 8.457], [9.048, 8.81, 3.018], [4.524, 8.184, 5.437], [1.224, 0.032, 2.282], [7.768, 6.759, 2.098], [3.88, 9.263, 0.916], [8.858, 9.093, 5.678], [4.489, 8.769, 8.443], [6.208, 2.087, 7.059], [6.138, 7.259, 9.697], [2.046, 5.985, 2.107], [4.149, 5.168, 9.609], [9.662, 5.347, 1.11], [0.272, 4.081, 7.103], [5.992, 2.885, 9.377], [1.602, 5.987, 9.595], [8.086, 5.458, 6.587], [9.614, 9.102, 8.02], [5.696, 5.9, 5.492], [2.849, 6.232, 7.289], [0.571, 7.852, 1.07], [9.632, 4.592, 4.703], [2.938, 2.213, 3.525], [10.027, 2.477, 3.223], [5.371, 2.505, 4.46], [7.31, 1.797, 1.192], [1.576, 1.663, 6.782], [3.691, 0.444, 6.159], [6.035, 5.354, 8.008], [7.933, 2.494, 4.952], [2.197, 2.437, 0.913], [2.439, 6.667, 4.614], [0.152, 2.064, 8.835], [7.986, 4.098, 2.778], [4.385, 9.915, 3.473]], "Si": [[8.884, 3.371, 3.941], [7.565, 8.177, 2.815], [8.111, 5.279, 1.647], [0.938, 6.281, 0.99], [7.258, 8.841, 5.697], [7.394, 0.21, 0.71], [5.818, 5.652, 9.569], [5.815, 1.495, 8.529], [2.751, 5.365, 8.658], [3.216, 6.095, 3.246], [2.012, 7.092, 6.096], [5.358, 7.123, 4.461], [6.36, 3.091, 0.905], [4.805, 8.904, 2.233], [3.623, 9.765, 9.43], [10.04, 9.175, 1.806], [6.102, 8.507, 8.592], [6.66, 6.165, 6.774], [9.617, 5.231, 6.191], [2.294, 0.172, 6.967], [6.488, 1.878, 5.445], [4.316, 3.169, 3.362], [4.655, 9.767, 5.081], [10.025, 8.424, 6.587], [1.082, 2.87, 7.777]], "Ti": [[0.22, 0.236, 9.174], [3.729, 2.838, 0.091], [1.532, 1.825, 2.542]]}}, "run_times": ["a learned potential's quench at 7 K/ps in LAMMPS, 4 melts to a run, 4 runs (401 atoms): 4,986 to 5,701 s each on 4 vCPUs (AMD EPYC).", "a learned potential's quench of 6 small cells in LAMMPS (77 atoms): 268 s on 4 vCPUs (AMD EPYC).", "r²SCAN relaxation, 6 runs (77 to 82 atoms): 15 to 56 s each on 16 vCPUs (AMD EPYC, Intel Xeon).", "r²SCAN single point, 6 runs (77 to 82 atoms): 5 to 26 s each on 16 vCPUs (AMD EPYC, Intel Xeon).", "HSE06 single point, 6 runs (77 to 82 atoms): 13 to 27 s each on 16 vCPUs (AMD EPYC, Intel Xeon)."]}